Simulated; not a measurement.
{"property": "nucleation of a metal on a surface: a small cluster, flat against heaped", "metal": "Cu", "atoms": 3, "substrate": "bare β-Mo₂N(001)", "series": ["Cu clusters on bare β-Mo₂N(001), by the number of atoms", "Clusters of 3 atoms on bare β-Mo₂N(001), by the metal", "Clusters of 3 Cu atoms, by the substrate"], "slab": "The slab was cut from the bulk crystal, with 4 atomic layers. The lowest 2 are held at the bulk's places. Its cell has 96 atoms. In r²SCAN+rVV10 this slab is slightly lower with weak magnetic moments, which may be an artefact of the functional.", "method": "Plane-wave PAW DFT, with a dipole correction, a 3×3 k-mesh and 0.15 eV of Gaussian smearing, from which the energies are extrapolated to none. PBEsol (cutoff 510 eV) chose the structures. r²SCAN+rVV10 (510 eV) and RPBE (510 eV) relaxed those again wherever they give a value, with no wider search. All are on r²SCAN+rVV10's lattice. In the DFT code each final energy had a search for lower electronic states with collinear spins, which doesn't try every magnetic order. There is no spin–orbit, zero-point or thermal term, and no vibrations were calculated. The free atom is in each method's lowest state, which needn't be the real atom's.", "search": "The learned potentials PET-MAD-S v1.6.0 and PET-OMat-S v1.0.0 (with D3) and a third one relaxed 370 random, grown and altered starts, and any that split or came within 4.3 Å of its periodic image was dropped. PBEsol at 450 eV on a 2×2 k-mesh shifted off Γ began to relax 13 of their low structures, and went on with 6, of which 2 had the full settings. A potential also chose some of the relaxations' steps, but every structure here ends on DFT's own forces (at most 0.06 eV/Å, or 0.08 in the other relaxed methods).", "definitions": "A cluster is heaped if an atom sits on top of others, or stands over 1.2 Å above one and clearly further from the slab, so an upright one counts. Any other is called flat, and can be tilted, puckered or even three-dimensional. Either may be a saddle. One under which a bond of the slab has parted counts apart, as reacted. Reactions, alloying and defects weren't searched for. But for their difference, the energies are of the lower of flat and heaped, and a positive binding is a gain.", "known_errors": "This method missed our own marks against measurements. In r²SCAN+rVV10, dimers' binding on metals had a median error of 47% (0.09 eV; always guessing the measured median gives 34%), too strong in 6 of 14, with the right sign in 10 of 11 changes over 0.1 eV. Lone atoms' binding, nearly all on metals, had a median error of 26% (0.53 eV; always guessing the measured median gives 15%), too strong in 21 of 26, with the right sign in 48 of 62 changes over 0.1 eV. Whether the flat cluster of six is the lower gave the observed wetting in 50 of 59 pairs, and wrongly said 'wets' in 9 and 'does not wet' in 0, while guessing that metals alone are wetted gets 50. No nitride, silica or passivated face was among these. A search of twice the effort from another seed, on 25 random pairs of this sort, ended over 0.1 eV lower for 8 of 129 structures and as much higher for 1 (by at most 1.2 eV, or 11% of that one's binding against free atoms). It found 6 forms that the first hadn't, and missed 3. With a denser mesh (and a metal one layer thicker) or a wider sheet, the binding per atom of 12 clusters of four against free atoms moved by at most 0.09 eV (2%). Heaped less flat moved by at most 0.11 eV (10% of its mean size), but for one case whose new search missed the lowest heap, by 2.0 eV.", "doubts": ["Some of these results are doubtful; see the notes after them."], "energies_eV": {"binding per atom, against lone adatoms": {"PBEsol": 0.0, "r²SCAN+rVV10": 0.06, "RPBE": 0.0}, "binding of the last atom, against a lone adatom": {"PBEsol": 0.52, "r²SCAN+rVV10": 0.56}, "energy per atom over the bulk metal": {"PBEsol": 0.45, "r²SCAN+rVV10": 0.54, "RPBE": 0.41}, "binding per atom, against free atoms": {"PBEsol": 3.63, "r²SCAN+rVV10": 3.6, "RPBE": 2.63}}, "agreement_on_the_sign": {"binding per atom, against lone adatoms": "too close to tell, as a value is within 0.04 eV of zero"}, "changes_of_form": ["In r²SCAN+rVV10 the heaped cluster became flat."], "structures_in_PBEsol": {"surface_cell_ang": [[12.01, 0.0], [0.0, 12.01]], "flat": {"shape": "planar", "raised_atoms": 0, "distances_between_neighbours_ang": [2.47, 2.47], "each_atom's_nearest_in_the_slab_ang": ["N 2.00", "Mo 2.58, Mo 2.59, Mo 2.65, Mo 2.70", "Mo 2.58, Mo 2.59, Mo 2.65, Mo 2.70"], "heights_over_the_clean_slab's_highest_atom_but_H_ang": [1.67, 1.26, 1.26], "largest_move_of_a_slab_atom_but_H_ang": 0.2, "bader_charge_e": -0.49, "atoms'_Hirshfeld_moments_muB": [0.0, 0.0, 0.0], "moment_of_the_cell_muB": 0.0, "work_function_eV": 4.17, "binding_within_the_cluster_lifted_off_and_frozen_eV": 3.57, "binding_of_that_frozen_cluster_to_the_slab_eV": 7.31, "distance_to_its_periodic_image_ang": 9.6, "atoms_from_its_middle_ang": ["Cu 0.64 -0.64 0.28", "Cu -1.75 -1.11 -0.14", "Cu 1.11 1.75 -0.14"], "nearest_slab_atoms_ang": ["N 1.25 -1.25 -1.53", "Mo -0.40 0.40 -1.74", "Mo -0.37 -2.70 -1.65", "Mo 2.70 0.37 -1.65", "Mo -3.36 0.33 -1.67", "Mo -0.33 3.36 -1.67", "Mo -3.33 -2.62 -1.72", "Mo 2.62 3.33 -1.72", "N -1.91 1.91 -1.47", "Mo 1.17 1.87 -3.46", "Mo -1.87 -1.17 -3.46", "N -1.87 -4.19 -1.40", "N 4.19 1.87 -1.40", "N -4.89 -1.15 -1.42", "N 1.15 4.89 -1.42"]}, "heaped": {"shape": "planar", "raised_atoms": 1, "distances_between_neighbours_ang": [2.28, 2.28, 2.47], "each_atom's_nearest_in_the_slab_ang": ["N 1.94", "N 1.94", "Mo 4.14"], "heights_over_the_clean_slab's_highest_atom_but_H_ang": [1.64, 1.64, 3.42], "largest_move_of_a_slab_atom_but_H_ang": 0.13, "bader_charge_e": 0.14, "atoms'_Hirshfeld_moments_muB": [0.0, 0.0, 0.0], "moment_of_the_cell_muB": 0.0, "work_function_eV": 3.88, "binding_within_the_cluster_lifted_off_and_frozen_eV": 4.13, "binding_of_that_frozen_cluster_to_the_slab_eV": 4.32, "distance_to_its_periodic_image_ang": 10.4, "atoms_from_its_middle_ang": ["Cu -0.70 1.04 -0.59", "Cu 1.04 -0.70 -0.59", "Cu -0.34 -0.34 1.19"], "nearest_slab_atoms_ang": ["N 2.11 -0.98 -2.18", "N -0.98 2.11 -2.18", "Mo 0.61 0.61 -2.73", "Mo -2.52 0.53 -2.50", "Mo 0.53 -2.52 -2.50"]}}, "lone_adatom": {"binding_against_the_free_atom_eV": {"PBEsol": 3.63, "r²SCAN+rVV10": 3.54, "RPBE": 2.63}, "in_PBEsol": {"each_atom's_nearest_in_the_slab_ang": ["Mo 2.59, Mo 2.59, Mo 2.61, Mo 2.61"], "heights_over_the_clean_slab's_highest_atom_but_H_ang": [1.19], "largest_move_of_a_slab_atom_but_H_ang": 0.05, "bader_charge_e": -0.31, "atoms'_Hirshfeld_moments_muB": [0.0], "moment_of_the_cell_muB": 0.0, "work_function_eV": 4.04}}, "free_atom's_unpaired_electrons": {"PBEsol": 1.0, "r²SCAN+rVV10": 1.0, "RPBE": 1.0}, "bulk_metal_cohesive_energy_eV": {"PBEsol": 4.08, "r²SCAN+rVV10": 4.14, "RPBE": 3.04}, "clean_slab_in_PBEsol": {"work_function_eV": 3.91}, "other_runs": "Those of the lone adatom, the clean slab and the other references are in this pair's record of two atoms, and each smaller cluster's in its own.", "notes_on_the_results": {"doubts": ["With 3 Cu, a heaped structure that was about 0.9 eV lower on the rough settings didn't keep that form as it was relaxed further. So the heaped one that is left lies high, and the energies that would rest on it are left out.", "The clean slab is magnetic in r²SCAN+rVV10, which may be an artefact, and the energies there include whatever of that magnetism the metal quenches."]}, "run_times": ["relaxations with a learned potential, and not DFT, 3 runs (99 atoms): 1 to 19 s each on one shared H100.", "search for a cluster's structures on the learned potential PET-MAD-S v1.6.0 (99 atoms): 548 s on 8 vCPUs (AMD EPYC).", "search for a cluster's structures on the learned potential PET-OMat-S v1.0.0 (99 atoms): 478 s on 8 vCPUs (AMD EPYC).", "PBEsol points of a first look at a cluster, in the DFT code, 5 runs (99 atoms): 82 to 260 s each on 8 vCPUs (AMD EPYC, Intel Xeon).", "PBEsol points of a first look at a cluster (first steps chosen on PET-MAD-S v1.6.0, corrected to them), in the DFT code, 2 runs (99 atoms): 92 to 145 s each on 8 vCPUs (AMD EPYC).", "PBEsol points of a first look at a cluster (first steps chosen on PET-OMat-S v1.0.0, corrected to them), in the DFT code, 6 runs (99 atoms): 102 to 206 s each on 8 vCPUs (AMD EPYC, Intel Xeon).", "PBEsol points that relax a cluster (first steps chosen on PET-OMat-S v1.0.0, corrected to them), in the DFT code, 3 runs (99 atoms): 127 to 272 s each on 8 vCPUs (AMD EPYC, Intel Xeon).", "PBEsol points that relax a cluster (first steps chosen on PET-MAD-S v1.6.0, corrected to them), in the DFT code (99 atoms): 111 s on 8 vCPUs (AMD EPYC).", "PBEsol points that relax a cluster, with the search for lower states (first steps chosen on PET-OMat-S v1.0.0, corrected to them), in the DFT code, 2 runs (99 atoms): 321 to 373 s each on 32 vCPUs (AMD EPYC, Intel Xeon).", "r²SCAN+rVV10 points that relax a cluster, with the search for lower states (first steps chosen on PET-OMat-S v1.0.0, corrected to them), in the DFT code, 2 runs (99 atoms): 916 to 1,313 s each on 32 vCPUs (AMD EPYC).", "RPBE points that relax a cluster, with the search for lower states (first steps chosen on PET-OMat-S v1.0.0, corrected to them), in the DFT code, 2 runs (99 atoms): 343 to 434 s each on 32 vCPUs (AMD EPYC).", "PBEsol single points of a cluster lifted off its slab, with the search for lower states, in the DFT code, 2 runs (3 atoms): 14 to 15 s each on 8 vCPUs (AMD EPYC)."]}